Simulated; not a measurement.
{"material": "R-3m RbSmSe₂(10-14) on Pnma BaCu₂Se₂(001)", "family": "junctions of semiconductors and insulators", "design": {"substrate": "BaCu2Se2", "film": "RbSmSe2", "fit": 1}, "method": "One abrupt interface between two stoichiometric slabs in vacuum, at 0 K, with the film strained to the substrate. Indices are on the axes of each space group's standard setting. Each crystal was relaxed beforehand in r²SCAN+rVV10 in VASP. The learned potential PET-MAD ranked its faces and endings, and with D3 chose the arrangement, and but for magnetic metals and some other magnets set the film's thinning and inner displacements and each slab's far face, which DFT holds as they are. r²SCAN+rVV10 in our DFT code (PAW, 480 eV, dipole correction) relaxed up to 6 Å on each side of the interface, and the same atoms of each slab alone, for up to three pairs of endings. The values are those of the pair with the highest work of separation less the cost of its two cuts, which is the potential's less what the bare slabs gain in DFT. Band edges are those of the unstrained bulk crystals in HSE06, plus any spin–orbit shift from r²SCAN in VASP, lined up by the atoms' potentials in each slab's middle, and followed to the interface along any field there.", "check_against_measurements": {"summary": "The valence offsets were compared with published measurements on 103 pairs, whatever face was measured, and the conduction offsets on 40, many of them derived from measured gaps. They were 0.91 and 0.93 eV off (root mean square). Half of the valence offsets were within 0.38 eV, but 19 missed by over 1 eV, and the worst by 3.9 eV. Sorted afterwards, those with a face that is said to be made neutral by a partly filled plane, or with a warning of a field, did no better than predicting no change, and those with a gap of over 6 eV were about 1.2 eV off. The work and the dipole are unchecked. About a fifth of the library was added after this comparison: most of its magnets, ordered alloys and semimetals, every crystal of over 24 atoms, and those with Pr, Nd or a noble gas.", "properties": {"valence offset": {"bar": "missed, with a mean error in a change of 0.92 eV, against a bar of 0.35 and 1.76 for predicting no change", "least_change_taken_as_resolved": "0.95 eV"}, "conduction offset": {"bar": "missed, with a mean error in a change of 0.70 eV, against a bar of 0.35 and 1.42 for predicting no change", "least_change_taken_as_resolved": "0.95 eV"}}}, "known_limit": "Where our DFT code holds a lanthanide's 4f shell in the core, it uses pslibrary's PAW files with an added f projector. That projector was set by agreement with VASP, so a repeat in VASP isn't wholly independent.", "warnings": ["The 4f electrons of Sm are held in the core, as for a trivalent atom, by pslibrary's PAW files with an added f projector that was set by agreement with VASP.", "Nothing tests whether the two crystals would react, or whether this interface could be grown. Other faces, endings or oxygen contents can give very different values."], "substrate": {"formula": "BaCu2Se2", "space_group": "Pnma", "lattice_lengths_A": [9.511, 4.175, 10.752], "face": "(001)", "cells_in_the_ending": 1, "outer_planes_before_relaxing": "Cu, CuSe at 0.8 Å, CuSe at 1.6 Å, Cu at 2.4 Å", "hse06_gap_eV": 1.69, "r2scan_rvv10_gap_without_spin_orbit_coupling_eV": 1.0, "spin_orbit_coupling_included": true, "bare_ionisation_energy_eV": 5.47, "bare_electron_affinity_eV": 3.78}, "film": {"formula": "RbSmSe2", "space_group": "R-3m", "lattice_lengths_A": [4.289, 4.289, 23.726], "face": "(10-14)", "cells_in_the_ending": 1, "outer_planes_before_relaxing": "RbSmSe, Se at 0.4 Å", "note": "The lattice lengths are the unstrained crystal's, and the bare levels the strained film's.", "hse06_gap_eV": 2.51, "r2scan_rvv10_gap_without_spin_orbit_coupling_eV": 2.19, "spin_orbit_coupling_included": true, "bare_ionisation_energy_eV": 4.84, "bare_electron_affinity_eV": 2.33}, "fit": "1 cell of RbSmSe₂(10-14) on 1 of BaCu₂Se₂(001), with [1-210] along [010], in 39.7 Å² and 74 atoms; the film is strained by +1.9% and −2.6% in the plane and +0.4% along its normal", "values": {"valence_offset_eV": -1.05, "conduction_offset_eV": -0.23, "work_of_separation_J_per_m2": 1.23, "shortest_distance_across_A": 2.38, "interface_dipole_eV": -1.68, "alignment": "staggered (type II), with the lower conduction edge in RbSmSe₂ and the higher valence edge in BaCu₂Se₂"}, "standard_errors": {}, "definitions": {"valence_offset_eV": "The film's valence edge less the substrate's.", "conduction_offset_eV": "The film's conduction edge less the substrate's.", "work_of_separation_J_per_m2": "The energy to part the interface into two relaxed slabs, with the film still strained.", "shortest_distance_across_A": "The shortest distance between an atom of the substrate and one of the film.", "interface_dipole_eV": "How far joining raises the film's levels against the substrate's, from where a common vacuum level puts them."}, "search": ["the learned potential PET-MAD, with D3's dispersion, relaxed 48 placings of 3 pairs of endings, and has a work of separation of 1.24 J/m² for this one", "BaCu₂Se₂ ends, before relaxing and in one cell of its face, in Cu, CuSe at 0.8 Å, CuSe at 1.6 Å, Cu at 2.4 Å", "RbSmSe₂ ends, before relaxing and in one cell of its face, in RbSmSe, Se at 0.4 Å", "the potential has no spin, and was given Y in place of Sm"], "other_endings": ["in the same DFT with BaCu₂Se₂ ending in CuSe, Cu at 0.8 Å, BaSe at 1.4 Å, which ranks 0.37 J/m² behind: valence offset −0.77 eV, conduction offset +0.05 eV, dipole −0.92 eV and work of separation 0.84 J/m² (its joined cell's furthest atom, of Cu, moved 0.47 Å)", "in the same DFT with BaCu₂Se₂ ending in BaSe, BaSe at 1.7 Å, Cu at 2.4 Å, which ranks 0.52 J/m² behind: valence offset −1.07 eV, conduction offset −0.25 eV, dipole +0.53 eV and work of separation 0.71 J/m² (its joined cell's furthest atom, of Se, moved 0.30 Å)"], "bonding": "shortest distance across 2.38 Å (Se–Cu, the film's atom first); contacts within 1.17 times their covalent radii and 0.7 Å of both atoms' shortest: Se–Cu 10.1 per nm² at 2.38–2.70 Å, Sm–Se 2.5 per nm² at 2.81 Å, Sm–Cu 2.5 per nm² at 3.01 Å, Rb–Se 5.0 per nm² at 3.41–3.42 Å, Rb–Cu 2.5 per nm² at 3.79 Å", "structure": {"cell_A": [[4.175, 0.0, 0.0], [0.0, 9.511, 0.0], [0.0, 0.0, 57.6]], "symbols": "Se Ba Ba Se Cu Cu Se Se Cu Cu Se Ba Ba Se Cu Cu Se Se Cu Cu Se Ba Ba Se Cu Cu Se Se Cu Cu Se Ba Ba Se Cu Cu Se Se Cu Cu Se Ba Ba Se Cu Cu Se Se Cu Cu Se Rb Sm Se Se Rb Sm Se Se Rb Sm Se Se Rb Sm Se Se Rb Sm Se Se Rb Sm Se", "substrate_atoms": 50, "positions_from_the_learned_potential_A": [[3.13, 9.41, 6.98], [1.04, 2.26, 7.21], [1.04, 7.34, 8.48], [3.13, 4.64, 8.56], [3.13, 0.48, 9.32], [1.04, 4.06, 9.97], [1.04, 1.54, 10.13], [3.13, 7.98, 10.87], [3.13, 5.47, 10.92], [1.05, 8.92, 11.71], [1.04, 4.96, 12.29], [3.13, 2.3, 12.38], [3.13, 7.05, 13.94], [1.04, 0.21, 14.03], [1.04, 4.23, 14.65], [3.13, 0.74, 15.38], [3.13, 3.24, 15.43], [1.04, 6.27, 16.27], [1.04, 8.77, 16.31], [3.13, 5.28, 17.04], [3.13, 9.3, 17.67], [1.04, 2.46, 17.75], [1.04, 7.21, 19.32], [3.13, 4.55, 19.4], [3.13, 0.52, 20.03], [1.04, 4.02, 20.76], [1.04, 1.51, 20.8], [3.13, 8.0, 21.64], [3.13, 5.49, 21.69], [1.04, 8.99, 22.42], [1.04, 4.96, 23.04], [3.13, 2.3, 23.13], [3.13, 7.05, 24.69], [1.04, 0.21, 24.78], [1.04, 4.23, 25.4], [3.13, 0.74, 26.13], [3.13, 3.24, 26.18], [1.04, 6.27, 27.02], [1.04, 8.77, 27.06], [3.13, 5.28, 27.8], [3.13, 9.35, 28.42], [1.04, 2.5, 28.54], [1.04, 7.21, 29.98], [3.13, 4.54, 30.19], [3.13, 0.77, 30.7], [1.0, 4.07, 31.69], [1.04, 1.57, 31.62], [3.14, 7.91, 32.22], [3.05, 5.45, 32.45], [1.05, 8.99, 32.89], [3.15, 9.19, 50.62], [1.07, 2.53, 50.62], [1.06, 7.35, 50.15], [3.16, 5.32, 50.19], [1.06, 7.25, 47.39], [3.16, 0.55, 47.34], [3.15, 5.22, 47.31], [1.07, 3.27, 47.13], [3.15, 5.25, 44.38], [1.07, 8.06, 44.22], [1.07, 3.3, 44.21], [3.16, 1.35, 44.05], [1.07, 3.24, 41.22], [3.16, 6.05, 41.06], [3.16, 1.29, 41.05], [1.07, 8.85, 40.89], [3.15, 1.3, 38.17], [1.07, 3.99, 37.77], [1.07, 8.84, 38.06], [3.15, 6.79, 37.74], [1.06, 9.03, 35.28], [3.14, 2.12, 34.24], [3.16, 7.12, 34.87], [1.06, 5.06, 34.04]], "relaxed_positions_A": [[3.13, 9.41, 6.98], [1.04, 2.26, 7.21], [1.04, 7.34, 8.48], [3.13, 4.64, 8.56], [3.13, 0.48, 9.32], [1.04, 4.06, 9.97], [1.04, 1.54, 10.13], [3.13, 7.98, 10.87], [3.13, 5.47, 10.92], [1.05, 8.92, 11.71], [1.04, 4.96, 12.29], [3.13, 2.3, 12.38], [3.13, 7.05, 13.94], [1.04, 0.21, 14.03], [1.04, 4.23, 14.65], [3.13, 0.74, 15.38], [3.13, 3.24, 15.43], [1.04, 6.27, 16.27], [1.04, 8.77, 16.31], [3.13, 5.28, 17.04], [3.13, 9.3, 17.67], [1.04, 2.46, 17.75], [1.04, 7.21, 19.32], [3.13, 4.55, 19.4], [3.13, 0.52, 20.03], [1.04, 4.02, 20.76], [1.04, 1.51, 20.8], [3.13, 8.0, 21.64], [3.13, 5.49, 21.69], [1.04, 8.99, 22.42], [1.04, 4.96, 23.04], [3.13, 2.3, 23.13], [3.13, 7.05, 24.69], [1.04, 0.21, 24.78], [1.04, 4.23, 25.4], [3.13, 0.74, 26.13], [3.13, 3.24, 26.18], [1.04, 6.27, 27.02], [1.04, 8.77, 27.06], [3.13, 5.28, 27.8], [3.13, 9.33, 28.43], [1.04, 2.47, 28.55], [1.04, 7.18, 29.98], [3.13, 4.52, 30.19], [3.13, 0.72, 30.75], [1.0, 4.06, 31.69], [1.04, 1.57, 31.62], [3.13, 7.92, 32.21], [3.08, 5.44, 32.43], [1.05, 8.99, 32.93], [3.15, 9.28, 50.75], [1.06, 2.62, 50.75], [1.06, 7.44, 50.28], [3.15, 5.42, 50.33], [1.06, 7.34, 47.53], [3.15, 0.64, 47.47], [3.15, 5.31, 47.45], [1.06, 3.36, 47.26], [3.15, 5.34, 44.52], [1.06, 8.15, 44.35], [1.06, 3.39, 44.35], [3.15, 1.44, 44.19], [1.06, 3.34, 41.36], [3.15, 6.14, 41.19], [3.15, 1.38, 41.19], [1.06, 8.94, 41.03], [3.15, 1.38, 38.25], [1.06, 4.02, 37.85], [1.06, 8.87, 38.14], [3.15, 6.78, 37.83], [1.06, 9.11, 35.31], [3.14, 2.16, 34.26], [3.15, 7.13, 34.91], [1.06, 5.06, 34.01]], "largest_force_eV_per_A": 0.061}, "notes_on_the_results": {"warnings": ["In the slab of RbSmSe₂, the elements' potentials have shifted from the bulk's by amounts that differ by 0.51 eV, and their mean places its edges."]}, "run_times": ["structure search with the learned potential PET-MAD and D3 (74 atoms): 193 s on 16 vCPUs (AMD EPYC).", "r²SCAN+rVV10 potentials and edges of a bulk crystal in our DFT code, 2 runs (4 to 20 atoms): 5 to 10 s each on 16 vCPUs (AMD EPYC).", "HSE06 band edges of a bulk crystal in our DFT code (20 atoms): 23 s on 60 vCPUs (AMD EPYC).", "HSE06 band edges of a bulk crystal in our DFT code (4 atoms): 21 s on 16 vCPUs (AMD EPYC).", "r²SCAN+rVV10 relaxation of a slab in our DFT code, 7 runs (24 to 74 atoms): 33 to 419 s each on 16 vCPUs (AMD EPYC, Intel Xeon).", "r²SCAN+rVV10 single point of a slab in our DFT code, 7 runs (24 to 74 atoms): 34 to 142 s each on 16 vCPUs (AMD EPYC, Intel Xeon)."]}